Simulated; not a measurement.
{"reaction": "SiH2Cl2 + Si2H6 → SiH3SiHCl2 + SiH4", "what": "Silylation in the gas: H on Si changes places with SiH3 on the Si of Si2H6.", "about": "One reaction of two uncharged molecules in the gas. The first is a precursor for atomic layer or chemical vapour deposition, a fragment of one or the product of its earlier exchanges, and the other a co-reactant, etchant, by-product or radical that it may meet. Such reactions run where doses overlap, and are only analogues of those on a surface. The reaction was listed by rule, so the same pair may react faster in another way, and its molecules may never have been made. Each is taken as a monomer, though some, such as BH3 and many of Al's, dimerise. Formulas show which atoms are joined, and no multiple bonds.", "method": {"program": "PySCF 2.15.1, in Gaussian basis sets with density fitting. Elements beyond Kr have scalar-relativistic core potentials, and lighter ones no relativity.", "search": "The learned potential OrbMol-v2 searched each molecule's shapes, conformers and spins. It sought the path from random guesses with the bonds half made, and by drawing the free molecules together, and followed each saddle down on both sides. Isomers of one complex are taken to interconvert freely.", "structures": "The lowest few forms of each molecule and the lowest path's saddles were relaxed in ωB97X-D3(BJ), in def2-TZVP with def2-SVP on C and H. So were that path's intermediates, and the reactants' complex and the deepest one where the potential binds them by over 34 kJ/mol, in one whole spin. That functional also gave the harmonic vibrations (by finite differences), the dipoles, the Mayer bond orders and the Hirshfeld charges, whose free atoms are spherical, spin-restricted Hartree–Fock ones.", "energies": "Single points on those structures in def2-TZVPD, with no counterpoise correction. ωB97M-V is the main method, and each molecule has the spin that is lowest in it. Open shells are unrestricted, and so is a singlet saddle, pair's complex or molecule with a partly filled d shell, where ωB97X-D3(BJ) finds that lower. Those states were tested for stability only in that functional, from which the others start. The d⁰ molecules of Cr, Ru and Os were tested too, unless a doubt says otherwise, but are taken as open shells only where all four functionals prefer that by 8 kJ/mol or more, since exact exchange favours it. Other singlet molecules are restricted and untested. r²SCAN has no exact exchange, and usually puts barriers too low. Spin–orbit coupling is left out, but for the levels of free O, OH and halogen atoms, which are from separate first-order PBE0 runs in our DFT code.", "CCSD(T)": "On restricted Hartree–Fock orbitals with a frozen core, in def2-TZVPP, plus MP2's change on going to def2-QZVPP. It isn't extrapolated to a complete basis. Transition metals' outer s and p shells, and the d shells of Ga to Br and In to I, are correlated in these valence bases with no counterpoise correction, which overbinds their saddles and complexes (by up to 26 kJ/mol, or 39%, in a few tests in MP2).", "thermal_terms": "Ideal gases at 1 bar, of rigid rotors with unscaled harmonic vibrations, each in one conformer. The entropy of modes under about 100 cm⁻¹ is damped by Grimme's formula. All the methods share these terms.", "rates": "Transition-state theory from the free reactants over each saddle, with Eckart's tunnelling. That is in series with their meeting, as hard spheres 5 Å across, and with the products' parting, by detailed balance with such a meeting (or for a single product, with its falling apart at kT/h). They're forward rates, in the limit of high pressure, with any complex in a steady state. An error of 10 kJ/mol changes one eightfold at 300 °C. The shared entropies' error can be tenfold too, and isn't in the spread."}, "known_errors": ["Against measurements on small molecules, ωB97M-V missed three of our five marks. Its reaction enthalpies are off by 7 kJ/mol on average (8%) in 27 cases with no transition metal, which passed, and by 20 (24%) in 14 with one, which missed. Its 16 rates of abstraction are off threefold on average, which passed. Its 12 other rates are off twentyfold, and their changes between like cases by 106%, which missed. The worst are its only two of transition metals: Ti(NMe2)4 with NH3 is ten million times too slow, for no known reason, and Fe(CO)4 with H2, which changes spin, 20,000 times too fast. Its 20 activation energies are off by 7 kJ/mol (42%), which missed. In that order CCSD(T), which lacks that Ti case, is off by 6%, 16%, elevenfold, eightfold and 21%. Four more cases have no calculated rate. Nearly all the rates are of silanes and germanes, and none is of Mo, W, Ru, Rh or Ir, nor of an exchange between centres, a silylation, an addition to an oxo or a transfer of O.", "In 47 random cases with a rate, most of them small, a separate search from other random starts gave one over ten times higher in 1 (2%), by 300,000 times, and over ten times lower in 2.", "DFT refines only the potential's lowest saddle for a stage, unless that fails. "], "molecules": {"SiH2Cl2": {"spin": "singlet", "reacting_bonds": ["Si–H 1.47 Å, order 0.94"], "charges_e": ["Si +0.35"], "dipole_D": 1.23, "symmetry_number": 2}, "Si2H6": {"spin": "singlet", "reacting_bonds": ["Si–Si 2.33 Å, order 0.95"], "charges_e": ["Si +0.20"], "dipole_D": 0.0, "symmetry_number": 6}, "SiH3SiHCl2": {"spin": "singlet", "reacting_bonds": ["Si–Si 2.32 Å, order 0.93"], "charges_e": ["Si +0.26"], "dipole_D": 1.58, "symmetry_number": 1}, "SiH4": {"spin": "singlet", "reacting_bonds": ["Si–H 1.48 Å, order 0.96"], "charges_e": ["Si +0.29"], "dipole_D": 0.0, "symmetry_number": 12}}, "reaction_enthalpy_at_298_K_kJ_mol": {"ωB97M-V": 0.1, "PW6B95-D3(BJ)": -0.1, "PBE0-D3(BJ)": 0.3, "r²SCAN-D4": 1.0, "CCSD(T)": 1.3, "range": "1.4 kJ/mol, of values near zero", "signs": "too near zero to tell"}, "of_which_zero_point_kJ_mol": -2.5, "reaction_entropy_at_298_K_J_mol_K": -3.1, "ωB97M-V_reaction_free_energy_at_1_bar_kJ_mol": {"100 °C": 1.6, "200 °C": 2.3, "300 °C": 3.0, "400 °C": 3.9}, "paths": [{"whole_spin": "singlet", "tries": 192, "path": "The lowest found. A lower one may exist.", "stages": [{"saddle_between": "the reactants' complex and the products' complex, by descents in DFT", "imaginary_mode_cm-1": "287i", "enthalpy_over_the_free_reactants_at_298_K_kJ_mol": {"ωB97M-V": 248.4, "PW6B95-D3(BJ)": 227.9, "PBE0-D3(BJ)": 222.9, "r²SCAN-D4": 230.5, "CCSD(T)": 260.7, "range": "37.8 kJ/mol, 16% of their mean size", "signs": "agree"}, "of_which_zero_point_kJ_mol": 8.6, "entropy_at_298_K_J_mol_K": -170.0, "parting": ["Si–H 1.61 Å, order 0.49", "Si–Si 2.55 Å, order 0.51"], "forming": ["Si–Si 2.60 Å, order 0.48", "Si–H 1.74 Å, order 0.36"], "other_bonds_between_the_two": ["Si–Si 2.48 Å, order 0.51"], "charge_on_the_first_reactants_atoms_e": -0.13, "structure_Å": "Cl 0.00 0.00 0.00; Si 0.25 2.09 -0.35; H 0.76 3.61 -0.51; H 0.45 1.93 -1.81; Cl -1.52 2.82 0.38; Si 2.35 3.31 0.12; H 2.72 3.05 -1.29; H 3.52 2.73 0.87; H 2.24 4.70 0.62; Si 1.46 1.75 1.93; H 2.41 0.63 1.87; H 0.14 1.40 2.50; H 2.00 2.88 2.74"}]}], "rates": {"°C": [100, 200, 300, 400], "log10_rate_constant_cm3_per_molecule_and_s": {"ωB97M-V": [-50.1, -42.5, -37.6, -34.1], "PW6B95-D3(BJ)": [-47.2, -40.3, -35.8, -32.6], "PBE0-D3(BJ)": [-46.5, -39.7, -35.3, -32.2], "r²SCAN-D4": [-47.6, -40.6, -36.0, -32.8], "CCSD(T)": [-51.8, -43.9, -38.8, -35.1], "range": [5.3, 4.2, 3.5, 2.9]}, "ωB97M-V_log10_chance_per_collision": [-40.6, -33.2, -28.3, -24.8], "ωB97M-V_limited_at_300_°C_by": "a saddle", "ωB97M-V_tunnelling_factor_at_the_highest_saddle": [1.1, 1.0, 1.0, 1.0]}, "run_times": ["search over shapes, conformers and spins, with the learned potential OrbMol-v2, 4 runs (5 to 8 atoms): 13 to 18 s each on 4 vCPUs (AMD EPYC, Intel Xeon).", "ωB97X-D3(BJ) relaxations and vibrations, and single points in four functionals, in PySCF, 3 runs (5 to 8 atoms): 24 to 66 s each on 4 vCPUs (AMD EPYC).", "ωB97X-D3(BJ) relaxations and vibrations, and single points in four functionals, in PySCF (8 atoms): 135 s on 8 vCPUs (AMD EPYC).", "search for a reaction's path, with the learned potential OrbMol-v2, 2 runs (13 atoms): 315 to 338 s each on 16 vCPUs (AMD EPYC, Intel Xeon).", "ωB97X-D3(BJ) saddle search and vibrations, and single points in four functionals, in PySCF (13 atoms): 1,300 s on 8 vCPUs (Intel Xeon).", "CCSD(T) in a triple-zeta basis, and MP2 in that and a quadruple-zeta one, in PySCF (13 atoms): 671 s on 16 vCPUs (AMD EPYC).", "CCSD(T) in a triple-zeta basis, and MP2 in that and a quadruple-zeta one, in PySCF, 3 runs (5 to 8 atoms): 38 to 63 s each on 4 vCPUs (AMD EPYC).", "CCSD(T) in a triple-zeta basis, and MP2 in that and a quadruple-zeta one, in PySCF (8 atoms): 173 s on 8 vCPUs (AMD EPYC)."]}